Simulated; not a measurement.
{"property": "nucleation of a metal on a surface: a small cluster, flat against heaped", "metal": "Ti", "atoms": 5, "substrate": "bare ZrN(100)", "series": ["Ti clusters on bare ZrN(100), by the number of atoms", "Clusters of 5 atoms on bare ZrN(100), by the metal", "Clusters of 5 Ti atoms, by the substrate"], "slab": "The slab was cut from the bulk crystal, with 4 atomic layers. The lowest 2 are held at the bulk's places. Its cell has 104 atoms. ", "method": "Plane-wave PAW DFT, with a dipole correction, a 3×3 k-mesh and 0.15 eV of Gaussian smearing, from which the energies are extrapolated to none. r²SCAN+rVV10 (cutoff 510 eV) chose the structures. RPBE (510 eV) and PBEsol (510 eV) relaxed those again wherever they give a value, with no wider search. All are on r²SCAN+rVV10's lattice. In the DFT code each final energy had a search for lower electronic states with collinear spins, which doesn't try every magnetic order. There is no spin–orbit, zero-point or thermal term, and no vibrations were calculated. The free atom is in each method's lowest state, which needn't be the real atom's.", "search": "The learned potentials PET-MAD-S v1.6.0 and PET-OMat-S v1.0.0 (with D3) and a third one relaxed 510 random, grown and altered starts, and any that split or came within 4.3 Å of its periodic image was dropped. r²SCAN+rVV10 at 450 eV on a 2×2 k-mesh shifted off Γ began to relax 14 of their low structures, and went on with 3, of which 2 had the full settings. A potential also chose some of the relaxations' steps, but every structure here ends on DFT's own forces (at most 0.06 eV/Å, or 0.08 in the other relaxed methods).", "definitions": "A cluster is heaped if an atom sits on top of others, or stands over 1.2 Å above one and clearly further from the slab, so an upright one counts. Any other is called flat, and can be tilted, puckered or even three-dimensional. Either may be a saddle. One under which a bond of the slab has parted counts apart, as reacted. Reactions, alloying and defects weren't searched for. But for their difference, the energies are of the lower of flat and heaped, and a positive binding is a gain.", "known_errors": "This method missed our own marks against measurements. In r²SCAN+rVV10, dimers' binding on metals had a median error of 47% (0.09 eV; always guessing the measured median gives 34%), too strong in 6 of 14, with the right sign in 10 of 11 changes over 0.1 eV. Lone atoms' binding, nearly all on metals, had a median error of 26% (0.53 eV; always guessing the measured median gives 15%), too strong in 21 of 26, with the right sign in 48 of 62 changes over 0.1 eV. Whether the flat cluster of six is the lower gave the observed wetting in 50 of 59 pairs, and wrongly said 'wets' in 9 and 'does not wet' in 0, while guessing that metals alone are wetted gets 50. No nitride, silica or passivated face was among these. A search of twice the effort from another seed, on 25 random pairs of this sort, ended over 0.1 eV lower for 8 of 129 structures and as much higher for 1 (by at most 1.2 eV, or 11% of that one's binding against free atoms). It found 6 forms that the first hadn't, and missed 3. With a denser mesh (and a metal one layer thicker) or a wider sheet, the binding per atom of 12 clusters of four against free atoms moved by at most 0.09 eV (2%). Heaped less flat moved by at most 0.11 eV (10% of its mean size), but for one case whose new search missed the lowest heap, by 2.0 eV.", "doubts": ["Some of these results are doubtful; see the notes after them."], "energies_eV": {"heaped less flat, for the whole cluster (positive if flat is lower)": {"r²SCAN+rVV10": 0.25, "RPBE": -0.11, "PBEsol": -0.14}, "binding per atom, against lone adatoms": {"r²SCAN+rVV10": 0.96, "RPBE": 1.02, "PBEsol": 1.13}, "binding of the last atom, against a lone adatom": {"r²SCAN+rVV10": 0.87, "RPBE": 1.18, "PBEsol": 1.01}, "energy per atom over the bulk metal": {"r²SCAN+rVV10": 0.76, "RPBE": 0.93, "PBEsol": 0.84}, "binding per atom, against free atoms": {"r²SCAN+rVV10": 4.12, "RPBE": 3.89, "PBEsol": 4.98}, "binding against two clusters, of 3 and 2 atoms": {"r²SCAN+rVV10": 1.77, "RPBE": 1.86, "PBEsol": 2.04}}, "agreement_on_the_sign": {"heaped less flat, for the whole cluster (positive if flat is lower)": "the methods disagree", "binding per atom, against lone adatoms": "all 3 methods agree"}, "structures_in_r²SCAN+rVV10": {"surface_cell_ang": [[11.67, 0.0], [0.0, 11.67]], "flat": {"shape": "planar", "raised_atoms": 0, "distances_between_neighbours_ang": [2.79, 2.81, 2.83, 2.85, 3.05], "each_atom's_nearest_in_the_slab_ang": ["N 1.96", "N 2.03", "N 2.01", "N 1.98", "N 1.96"], "heights_over_the_clean_slab's_highest_atom_but_H_ang": [1.84, 1.93, 1.92, 1.95, 1.89], "largest_move_of_a_slab_atom_but_H_ang": 0.15, "bader_charge_e": 1.53, "atoms'_Hirshfeld_moments_muB": [0.8, 1.4, 1.4, 1.4, 1.1], "moment_of_the_cell_muB": 7.0, "work_function_eV": 3.24, "binding_within_the_cluster_lifted_off_and_frozen_eV": 6.29, "binding_of_that_frozen_cluster_to_the_slab_eV": 14.29, "distance_to_its_periodic_image_ang": 5.1, "atoms_from_its_middle_ang": ["Ti -1.25 -0.55 -0.07", "Ti 0.53 1.59 0.02", "Ti 1.35 -2.14 0.01", "Ti -3.63 0.94 0.04", "Ti 3.00 0.16 -0.01"], "nearest_slab_atoms_ang": ["N -1.31 -0.72 -2.02", "N 3.24 0.20 -1.96", "N -3.95 1.07 -1.90", "N 1.41 -2.52 -1.96", "N 0.53 2.02 -1.96", "Zr 0.96 -0.26 -2.02", "Zr -1.73 1.64 -1.96", "Zr -3.56 -1.26 -1.95", "Zr 2.80 2.51 -1.94", "Zr 3.72 -2.12 -1.94", "Zr -0.87 -3.03 -1.94", "Zr 5.47 0.64 -1.90", "Zr -4.43 3.38 -1.97", "Zr 1.89 -4.78 -1.97", "Zr 0.07 4.29 -1.98"]}, "heaped": {"shape": "three-dimensional", "raised_atoms": 1, "distances_between_neighbours_ang": [2.45, 2.45, 2.46, 2.46, 3.14, 3.14, 3.14, 3.14], "each_atom's_nearest_in_the_slab_ang": ["N 1.97", "N 1.97", "Zr 3.00", "N 1.97", "N 1.97"], "heights_over_the_clean_slab's_highest_atom_but_H_ang": [1.92, 1.92, 2.97, 1.92, 1.92], "largest_move_of_a_slab_atom_but_H_ang": 0.15, "bader_charge_e": 1.07, "atoms'_Hirshfeld_moments_muB": [-0.3, -0.3, 0.9, -0.3, -0.3], "moment_of_the_cell_muB": -1.4, "work_function_eV": 3.32, "binding_within_the_cluster_lifted_off_and_frozen_eV": 8.59, "binding_of_that_frozen_cluster_to_the_slab_eV": 11.74, "distance_to_its_periodic_image_ang": 7.4, "atoms_from_its_middle_ang": ["Ti -2.18 -0.44 -0.21", "Ti 0.44 -2.17 -0.21", "Ti 0.00 0.00 0.84", "Ti -0.44 2.17 -0.21", "Ti 2.18 0.44 -0.21"], "nearest_slab_atoms_ang": ["N 2.25 0.45 -2.18", "N -0.45 2.25 -2.18", "N -2.25 -0.45 -2.18", "N 0.45 -2.25 -2.18", "Zr 0.00 0.00 -2.16", "Zr -2.79 1.86 -2.18", "Zr 2.79 -1.86 -2.18", "Zr 1.86 2.79 -2.18", "Zr -1.86 -2.79 -2.18", "Zr -4.53 -0.92 -2.20", "Zr 4.53 0.92 -2.20", "Zr -0.92 4.53 -2.20", "Zr 0.92 -4.53 -2.20"]}}, "lone_adatom": {"binding_against_the_free_atom_eV": {"r²SCAN+rVV10": 3.16, "RPBE": 2.87, "PBEsol": 3.85}, "in_r²SCAN+rVV10": {"each_atom's_nearest_in_the_slab_ang": ["N 1.94"], "heights_over_the_clean_slab's_highest_atom_but_H_ang": [1.88], "largest_move_of_a_slab_atom_but_H_ang": 0.1, "bader_charge_e": 0.14, "atoms'_Hirshfeld_moments_muB": [1.5], "moment_of_the_cell_muB": 2.1, "work_function_eV": 2.57}}, "free_atom's_unpaired_electrons": {"r²SCAN+rVV10": 4.0, "RPBE": 3.7, "PBEsol": 4.0}, "bulk_metal_cohesive_energy_eV": {"r²SCAN+rVV10": 4.88, "RPBE": 4.81, "PBEsol": 5.82}, "clean_slab_in_r²SCAN+rVV10": {"work_function_eV": 2.29}, "other_runs": "Those of the lone adatom, the clean slab and the other references are in this pair's record of two atoms, and each smaller cluster's in its own.", "notes_on_the_results": {"doubts": ["The program questioned the state or energy of the heaped cluster of 4 in RPBE (density_in_vacuum)."]}, "run_times": ["relaxations with a learned potential, and not DFT, 5 runs (109 atoms): 1 to 9 s each on one shared H100.", "search for a cluster's structures on the learned potential PET-MAD-S v1.6.0 (109 atoms): 691 s on 8 vCPUs (AMD EPYC).", "search for a cluster's structures on the learned potential PET-OMat-S v1.0.0 (109 atoms): 467 s on 8 vCPUs (AMD EPYC).", "r²SCAN+rVV10 points of a first look at a cluster, in the DFT code, 7 runs (109 atoms): 329 to 1,912 s each on 16 vCPUs (AMD EPYC, AMD EPYC 9755, Intel Xeon, Intel Xeon 6975P-C).", "r²SCAN+rVV10 points of a first look at a cluster (first steps chosen on PET-MAD-S v1.6.0, corrected to them), in the DFT code, 4 runs (109 atoms): 367 to 1,399 s each on 16 vCPUs (AMD EPYC, AMD EPYC 9755, Intel Xeon).", "r²SCAN+rVV10 points of a first look at a cluster (first steps chosen on PET-OMat-S v1.0.0, corrected to them), in the DFT code, 3 runs (109 atoms): 318 to 1,053 s each on 16 vCPUs (AMD EPYC, Intel Xeon).", "r²SCAN+rVV10 points that relax a cluster (first steps chosen on PET-MAD-S v1.6.0, corrected to them), in the DFT code (109 atoms): 171 s on 16 vCPUs (AMD EPYC).", "r²SCAN+rVV10 points that relax a cluster, in the DFT code (109 atoms): 1,185 s on 16 vCPUs (Intel Xeon).", "r²SCAN+rVV10 points that relax a cluster, with the search for lower states (first steps chosen on PET-MAD-S v1.6.0, corrected to them), in the DFT code, 2 runs (109 atoms): 3,188 to 3,808 s each on 32 vCPUs (AMD EPYC 9755, Intel Xeon).", "RPBE points that relax a cluster, with the search for lower states (first steps chosen on PET-MAD-S v1.6.0, corrected to them), in the DFT code, 2 runs (109 atoms): 717 to 2,895 s each on 32 vCPUs (Intel Xeon).", "PBEsol points that relax a cluster, with the search for lower states (first steps chosen on PET-MAD-S v1.6.0, corrected to them), in the DFT code, 2 runs (109 atoms): 760 to 879 s each on 32 vCPUs (AMD EPYC).", "r²SCAN+rVV10 single points of a cluster lifted off its slab, with the search for lower states, in the DFT code, 2 runs (5 atoms): 678 to 4,041 s each on 8 vCPUs (AMD EPYC, Intel Xeon)."]}